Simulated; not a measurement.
{"formula": "CmBr2F", "space_group": "R3m", "property": "magnetic ground state among collinear orders", "method": {"name": "r²SCAN+rVV10", "program": "dft", "known_error": "On compounds of Ce, Yb and the actinides in our tests, it told rightly whether a magnet has a net moment or is an antiferromagnet in 29 of 41, and gave moments to 30 of 43 that have no magnetic order."}, "notes": ["The moments are spins alone, and a site's is that within a sphere whose radius is about 0.4 of its atom's shortest bond.", "The values with spin–orbit coupling rest on a further run, with no atom moved and the spins started along c. All the others leave it out.", "Nearly all the compounds of Cm from which the hull is built are copies of like elements' compounds, so a missing competing phase is likelier than usual.", "The gap of a halide in r²SCAN+rVV10 is typically 25 to 35% too narrow, by our tests.", "With spin–orbit coupling a gap in r²SCAN+rVV10 is usually too narrow, so it needn't be nearer the real one than the gap without."], "caution": "Some of these results are doubtful; see the notes after them.", "structure": {"cell": {"a": 4.087, "c": 20.923}, "sites": [["Cm", "3a", 0, 0, 0], ["Br", "3a", 0, 0, 0.2409], ["Br", "3a", 0, 0, 0.4258], ["F", "3a", 0, 0, 0.6666]], "relaxed_in": "r²SCAN+rVV10", "starting_structure": "a guess, made by putting other elements into another crystal's structure, with its cell estimated from like compounds, by learned potentials and a fit to DFT's volumes"}, "values": {"magnetic_order": "ferromagnetic", "kind_of_order_is_decided_in_this_method": false, "net_moment_μB_per_formula_unit": 7.0, "magnetisation_T": 0.81, "site_moments_μB": {"Cm": 6.45}, "with_spin_orbit": {"sizes_of_spin_moments_μB": {"Cm": 6.28}, "net_spin_moment_μB_per_formula_unit": 6.84}, "without_it_on_the_same_k_points": {"sizes_of_spin_moments_μB": {"Cm": 6.45}, "net_spin_moment_μB_per_formula_unit": 7.0}, "list_of_orders": [{"order": "spins opposed in 2/3 of the Cm–Cm pairs at 4.09 Å, 1/3 at 7.08 Å and 2/3 at 7.36 Å", "energy_meV_per_magnetic_atom": -0.1}, {"order": "spins opposed in 2/3 of the Cm–Cm pairs at 4.09 Å, 1/3 at 7.08 Å and half at 7.36 Å", "energy_meV_per_magnetic_atom": -0.1}, {"order": "spins opposed in 2/3 of the Cm–Cm pairs at 4.09 Å, 2/3 at 7.08 Å and half at 7.36 Å", "energy_meV_per_magnetic_atom": -0.1}, {"order": "spins opposed in 2/3 of the Cm–Cm pairs at 4.09 Å, 1/3 at 7.08 Å and 1/3 at 7.36 Å", "energy_meV_per_magnetic_atom": -0.1}, {"order": "parallel spins", "energy_meV_per_magnetic_atom": 0}]}, "ground_state": {"method": "r²SCAN+rVV10", "program": "dft", "energy_above_hull_meV_per_atom": 0}, "notes_on_the_results": {"notes": ["By their coarse meshes of k-points, the list's energies can be several meV off.", "The lowest orders that were compared lie within 1 meV per magnetic atom of each other, so in this method the crystal would order only below about 10 K, if at all, unless other pairs of spins couple more strongly.", "The crystal's relaxation began in space group Cm with 4 atoms in the primitive cell, and ended within 0.03 Å of the higher symmetry of space group R3m.", "The magnetic order is undecided, since the lowest states are too close to rank with confidence. One of them has opposed spins and no net moment, and the values are for another.", "No state is clearly lower than this one, of those found from 12 collinear starts. The list's distances and energies, per Cm, are from rougher runs with fewer k-points, on the structure relaxed from parallel spins. With the two compared states relaxed and with the full k-points, the best other state lies 0.2 meV per Cm lower. That is so slight that parallel spins are shown by convention. The gap depends on the order: in r²SCAN+rVV10 and on the same k-points, another state, with opposed spins and no net moment, has a gap that is 0.14 eV wider. The list leaves out further states, from −0.1 up."]}}